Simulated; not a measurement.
{"series": "Pairs of S on a site of O with a defect on a site of Zn in wurtzite ZnO, at the charge +3", "what_changes": "the partner", "about": "These values are gathered from the members' own records, and the series may have further members that aren't given here. A pair of members is compared in the methods that have both. The methods disagree on it if two put it in opposite orders, each by more than any stated margin, and it's otherwise too close to tell if one is within that margin. Signs are counted likewise. A percentage is null where the mean size is within the margin. Agreement between methods doesn't show that they're right.", "quantities": [{"quantity": "the relaxation volume with the Fermi level tied to the conduction band's edge, in Å³", "methods_and_checks": ["Plane-wave PAW DFT, from supercells' stresses, with each method on its own lattice. Against measurements, and as a share of their mean size, HSE06 missed the volumes of 12 dopants in Si, Ge, GaAs and diamond by 20% on average, the pressure shifts of 16 levels in Si, Ge, GaAs and InP by 19%, and the traceless dipoles of 6 defects in Si and diamond by 26%, with every clear sign right. Most of those levels' shifts are largely the band's own. No other host was checked, and so no oxide or nitride."], "members": [{"member": "Ag on a site of Zn", "HSE06": 37.2, "DD-r²SCAN": 34.3, "r²SCAN": 33.8}, {"member": "Na on a site of Zn", "HSE06": 36.1, "DD-r²SCAN": 33.8, "r²SCAN": 32.7}], "agreement": {"margin": 0.7, "all methods": {"on_each_member's_sign": {"agree": 2, "disagree": 0}, "on_each_pair's_order": {"agree": 0, "disagree": 0, "too_close_to_tell": 1}}, "DD-r²SCAN against HSE06": {"on_each_member's_sign": {"agree": 2, "disagree": 0}, "on_each_pair's_order": {"agree": 0, "disagree": 0, "too_close_to_tell": 1}, "mean_difference": -2.6, "mean_absolute_difference_as_percent_of_the_mean_size": 7.1, "mean_absolute_difference_in_changes_between_members_as_percent_of_their_mean_size": 54.5}, "r²SCAN against HSE06": {"on_each_member's_sign": {"agree": 2, "disagree": 0}, "on_each_pair's_order": {"agree": 1, "disagree": 0}, "mean_difference": -3.4, "mean_absolute_difference_as_percent_of_the_mean_size": 9.3, "mean_absolute_difference_in_changes_between_members_as_percent_of_their_mean_size": 0.0}}}]}